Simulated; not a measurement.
{"formula": "Na4SrGe2Se6", "space_group": "C2", "property": "orbital make-up of the electronic states", "method": {"name": "r²SCAN+rVV10, with Löwdin's projections of the states", "program": "our DFT code", "known_error": "In our tests on 61 crystals, our DFT code and VASP agreed within 0.05 eV on a centre and 1 point on a share nine times in ten, but another choice of orbitals often changes a share by 10 to 60% of itself, and typically moves a centre by 0.1 eV, or by 0.3 for an early metal's d and 0.7 for a metal's p."}, "notes": ["Our DFT code projects the states on free atoms' orbitals, made orthogonal by Löwdin's method, and our own script averages over energy, so counts and shares are approximate.", "A shell's centre is the mean energy of the middle 80% of its filled states, over all its element's atoms, and its marks are the means around their 10% and 90% points. Its count includes its share of the bonds, so a formally empty shell has one too.", "Energies are from the valence-band top, and states are counted down to −17 eV. A shell may have gaps between its marks, so its centre is a mean and needn't be a level. Weight in a distant band can pull a mark far out, and the centre too.", "The shares of the highest filled and the lowest empty state are means over any states that are degenerate with them. Those within 0.3 eV can differ, since a flatter band nearby can outweigh that state.", "The rest of the states lies in shells that aren't named, such as most elements' outer s, or in no orbital, as between the atoms. Most metals' empty p shells aren't projected on, so their neighbours' counts and shares take in part of that weight.", "The empty d shell of Sr is projected on for the shares, and not for the counts.", "The d shell of Sr is wide enough to take in part of the neighbours' states, so its weight in the filled states can be too high.", "These states are calculated without spin–orbit coupling, which would split Se 4p.", "The remaining notes are on the crystal's structure and ground state.", "The gap in r²SCAN+rVV10 is typically 20 to 30% too narrow, by our tests."], "structure": {"cell": {"a": 7.118, "b": 12.289, "c": 7.959, "beta": 107.31}, "sites": [["Na", "2a", 0, 0, 0], ["Na", "2a", 0, 0.3291, 0], ["Na", "2a", 0, 0.6544, 0], ["Na", "2b", 0, 0.1616, 0.5], ["Sr", "2b", 0, 0.4937, 0.5], ["Ge", "4c", 0.0517, 0.8276, 0.6594], ["Se", "4c", 0.2324, 0.8248, 0.2466], ["Se", "4c", 0.2377, 0.9878, 0.752], ["Se", "4c", 0.246, 0.6705, 0.7526]], "relaxed_in": "r²SCAN+rVV10", "starting_structure": "a guess, made by putting other elements into another crystal's structure, and relaxing or resizing it with learned potentials"}, "values": {"filled_shells": {"Ge 4s": {"electrons_per_atom": 1.3, "centre_eV": -8.78, "lower_mark_eV": -13.0, "upper_mark_eV": -5.1}, "Ge 4p": {"electrons_per_atom": 2.4, "centre_eV": null, "lower_mark_eV": null, "upper_mark_eV": -1.4}, "Se 4p": {"electrons_per_atom": 4.9, "centre_eV": -1.42, "lower_mark_eV": -3.7, "upper_mark_eV": -0.3}}, "shares_within_0.3_eV_of_the_valence_band_top_percent": {"Se 4p": 89, "Ge 4p": 5, "Sr 4d": 2, "Ge 4s": 2, "the rest": 3}, "shares_within_0.3_eV_of_the_conduction_band_bottom_percent": {"Se 4p": 48, "Ge 4s": 32, "Ge 4p": 1, "Sr 4d": 1, "the rest": 18}, "shares_of_the_highest_filled_state_percent": {"Se 4p": 81, "Ge 4p": 10, "Ge 4s": 5, "Sr 4d": 1, "the rest": 3}, "shares_of_the_lowest_empty_state_percent": {"Se 4p": 46, "Ge 4s": 33, "Ge 4p": 1, "the rest": 20}}, "ground_state": {"method": "r²SCAN+rVV10", "program": "our DFT code", "energy_above_hull_meV_per_atom": 0, "magnetic_order": "none"}, "notes_on_the_results": {"notes": ["Part of Ge 4p lies far down, among the s bands, which pull its lower mark down to −11.8 eV, and can pull its centre too, which comes out at −4.58 eV, so neither is given as a value."]}, "run_times": {"this_property": ["Our DFT code, r²SCAN+rVV10 single point with density of states, 2 runs (13 atoms, 100 k-points, 800-point k-mesh for the density of states): 2.1 to 2.5 min each on 16 vCPUs (Intel Xeon).", "Of these, the runs added for the analysis of the shells (methods run: r²SCAN+rVV10) used 40 vCPU-minutes.", "Of these, the runs added for the analysis of the band edges (methods run: r²SCAN+rVV10) used 33 vCPU-minutes.", "A calculation may also rest on runs that weren't added for it."]}}